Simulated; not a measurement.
{"formula": "K2MgPt2O6", "space_group": "C2/m", "property": "orbital make-up of the electronic states", "method": {"name": "r²SCAN, with Löwdin's projections of the states", "program": "our DFT code", "known_error": "In our tests on 61 crystals, our DFT code and VASP agreed within 0.05 eV on a centre and 1 point on a share nine times in ten, but another choice of orbitals often changes a share by 10 to 60% of itself, and typically moves a centre by 0.1 eV, or by 0.3 for an early metal's d and 0.7 for a metal's p."}, "notes": ["Our DFT code projects the states on free atoms' orbitals, made orthogonal by Löwdin's method, and our own script averages over energy, so counts and shares are approximate.", "A shell's centre is the mean energy of the middle 80% of its filled states, over all its element's atoms, and its marks are the means around their 10% and 90% points. Its count includes its share of the bonds, so a formally empty shell has one too.", "What a shell has below the lowest energy that is counted, as in the 2s bands of N, O and F, is left out, so its count can be short.", "Energies are from the valence-band top, and states are counted down to −12 eV, or −17 for K 3p. A shell may have gaps between its marks, so its centre is a mean and needn't be a level. Weight in a distant band can pull a mark far out, and the centre too.", "The shares of the highest filled and the lowest empty state are means over any states that are degenerate with them. Those within 0.3 eV can differ, since a flatter band nearby can outweigh that state.", "The rest of the states lies in shells that aren't named, such as most elements' outer s, or in no orbital, as between the atoms. Most metals' empty p shells aren't projected on, so their neighbours' counts and shares take in part of that weight.", "These states are calculated without spin–orbit coupling, which would split Pt 5d.", "The remaining notes are on the crystal's structure and ground state.", "In our tests on compounds of Rh, Ir, Pd, Pt or Au with oxygen or a halogen, the gap in r²SCAN was typically 30 to 50% narrower than HSE06's, which may itself be too wide.", "With spin–orbit coupling a gap in r²SCAN is usually too narrow, so it needn't be nearer the real one than the gap without."], "structure": {"cell": {"a": 5.352, "b": 9.354, "c": 6.301, "beta": 106.42}, "sites": [["K", "4g", 0, 0.1653, 0], ["Mg", "2c", 0, 0, 0.5], ["Pt", "4h", 0, 0.334, 0.5], ["O", "4i", 0.2845, 0, 0.3319], ["O", "8j", 0.2246, 0.1709, 0.6674]], "relaxed_in": "r²SCAN", "starting_structure": "a guess, made by putting other elements into another crystal's structure, and relaxing or resizing it with learned potentials"}, "values": {"filled_shells": {"K 3p": {"electrons_per_atom": 5.9, "centre_eV": -12.95, "lower_mark_eV": -13.5, "upper_mark_eV": -12.6}, "Pt 5d": {"electrons_per_atom": 7.7, "centre_eV": -3.34, "lower_mark_eV": -6.3, "upper_mark_eV": -0.3}, "O 2p": {"electrons_per_atom": 5.0, "centre_eV": -3.2, "lower_mark_eV": -6.0, "upper_mark_eV": -0.6}}, "shares_within_0.3_eV_of_the_valence_band_top_percent": {"O 2p": 51, "Pt 5d": 45, "the rest": 3}, "shares_within_0.3_eV_of_the_conduction_band_bottom_percent": {"Pt 5d": 50, "O 2p": 36, "the rest": 14}, "shares_of_the_highest_filled_state_percent": {"O 2p": 60, "Pt 5d": 38, "the rest": 2}, "shares_of_the_lowest_empty_state_percent": {"Pt 5d": 51, "O 2p": 34, "the rest": 16}}, "ground_state": {"method": "r²SCAN", "program": "our DFT code", "energy_above_hull_meV_per_atom": 0, "magnetic_order": "none"}, "notes_on_the_results": {"notes": ["The highest energy at which K 3p holds most of the states is −12.51 eV, and the next band begins 5.75 eV above that."]}, "run_times": {"this_property": ["Our DFT code, r²SCAN single point with density of states (11 atoms, 144 k-points, 1,296-point k-mesh for the density of states): 14 s on 16 vCPUs (AMD EPYC)."]}}